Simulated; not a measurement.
{"formula": "FrY(BH4)4", "space_group": "I4_1/a", "property": "Bader charges", "method": {"name": "r²SCAN, with Bader's analysis of the density", "program": "our DFT code", "known_error": "In our tests on over 100 crystals, our DFT code's and VASP's mean charges of an element differed by 0.01 e in the median, and by about 0.3 e at most, in perchlorates, where our DFT code's match a calculation with all the electrons."}, "notes": ["A Bader charge is not an oxidation state: in a salt it's usually smaller, and in an alloy it also counts how the atoms share the space.", "Our own script averages the atoms' charges, and gives any maximum of the density on a bond between two like atoms of a non-metal or metalloid to those atoms.", "The values leave out spin–orbit coupling.", "The remaining notes are on the crystal's structure and ground state.", "Nearly all the compounds of Fr from which the hull is built are copies of like elements' compounds, so a missing competing phase is likelier than usual.", "The gap in r²SCAN is typically 20 to 30% too narrow, by our tests."], "structure": {"origin_choice": 2, "cell": {"a": 7.598, "c": 19.006}, "sites": [["Fr", "4a", 0, 0.25, 0.125], ["Y", "4b", 0, 0.25, 0.625], ["B", "16f", 0.1091, -0.0015, 0.6954], ["H", "16f", 0.0458, 0.4681, 0.7091], ["H", "16f", 0.1156, 0.4678, 0.3684], ["H", "16f", 0.1159, 0.4446, 0.5444], ["H", "16f", 0.1277, 0.0849, 0.9792]], "relaxed_in": "r²SCAN", "starting_structure": "a guess, made by putting other elements into another crystal's structure, with its cell estimated from like compounds, by learned potentials and a fit to DFT's volumes"}, "values": {"mean_charges_e": {"Fr": 0.92, "Y": 2.1, "B": 1.77, "H": -0.63}, "mean_basin_volumes_Å3": {"Fr": 45.7, "Y": 13.6, "B": 4.0, "H": 11.3}}, "ground_state": {"method": "r²SCAN", "program": "our DFT code", "energy_above_hull_meV_per_atom": 0, "magnetic_order": "none"}, "notes_on_the_results": {"notes": ["The basins leave out 7% of the cell, where the density is under 0.001 electrons per bohr³."]}, "run_times": {"this_property": ["Our DFT code, r²SCAN single point with Bader charges (44 atoms, 75 k-points): 22 s on 16 vCPUs (Intel Xeon)."]}}